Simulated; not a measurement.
{"material": "Pnma PtSi(011) on Fdd2 PtF₄(110)", "family": "metals on semiconductors and insulators", "design": {"substrate": "PtF4", "film": "PtSi", "fit": 1}, "method": "One abrupt interface between two stoichiometric slabs in vacuum, at 0 K, with the film strained to the substrate. Indices are on the axes of each space group's standard setting. Each crystal was relaxed beforehand in r²SCAN+rVV10 in VASP. The learned potential PET-MAD ranked its faces and endings, and with D3 chose the arrangement, and but for magnetic metals and some other magnets set the film's thinning and inner displacements and each slab's far face, which DFT holds as they are. r²SCAN+rVV10 in our DFT code (PAW, 480 eV, dipole correction) relaxed up to 6 Å on each side of the interface, and the same atoms of each slab alone, for up to three pairs of endings. The values are those of the pair with the highest work of separation less the cost of its two cuts, which is the potential's less what the bare slabs gain in DFT. Band edges are those of the unstrained bulk crystals in HSE06, plus any spin–orbit shift from r²SCAN in VASP, lined up by the atoms' potentials in each slab's middle, and followed to the interface along any field there.", "check_against_measurements": {"summary": "The barriers were compared with published measurements on 249 pairs, whatever face was measured and with a pair's two barriers related by its measured gap, and were 0.45 eV off for electrons and 0.53 for holes (root mean square), with the largest misses on wide gaps. Their differences between two substrates under one metal beat predicting none, though for electrons only narrowly without the gaps of over 5 eV, but those between two metals on one substrate didn't: they were 0.44 eV off against 0.38, though 70% of those measured at 0.2 eV or more had the right sign. The works were compared with those of 62 pairs, mostly from liquid drops on ceramics or glass and then raised by 28% (the median by which the solid metals' calculated surface energies exceed their liquids' measured surface tensions), and were 0.76 J/m² too high on average, most of all on nitrides, SiC and diamond, and their differences were worse than predicting none (1.04 against 0.54 J/m²). The dipole is unchecked. Where two metals' barriers were calculated to differ by 0.65 eV or more, the measured difference was typically a third of that, so a ranking of metals is the calculation's, and may not hold in real contacts. The 25 electron barriers that were calculated at 0.6 eV or less, with 1.5 eV or more for holes, were 0.5 eV too low on average. About a fifth of the library was added after this comparison: most of its magnets, ordered alloys and semimetals, every crystal of over 24 atoms, and those with Pr, Nd or a noble gas. Eleven electron barriers with those metals, seven of them Cr's, were then 0.77 eV off, or 0.43 without Cr on BN, which was 2.2 eV too low. Three more were stopped unfinished.", "properties": {"electron barrier": {"bar": "missed, with an error in a change of substrate of 0.63 eV, against a bar of 0.40 and 1.31 for predicting no change", "least_change_taken_as_resolved": "0.65 eV"}, "hole barrier": {"bar": "missed, with an error in a change of substrate of 0.80 eV, against a bar of 0.40 and 1.71 for predicting no change", "least_change_taken_as_resolved": "0.8 eV"}}, "failed": {"a barrier's change between two metals on one substrate": "an error of 0.44 eV, against a bar of 0.40 and 0.38 for predicting no change", "work of separation": "an error in a change of 1.04 J/m², against a bar of 0.45 and 0.54 for predicting no change"}}, "known_limit": "Against measurements of liquid metals on crystals with a gap, this method's works of separation did worse than predicting no change. They are those of ideal, clean faces, and can be many times the measured ones, above all on diamond, SiC and nitrides.", "warnings": ["Nothing tests how far the two crystals would react in time, or whether this interface could be grown. Other faces, endings or oxygen contents can give very different values."], "caution": "Some of these results are doubtful; see the notes after them.", "substrate": {"formula": "PtF4", "space_group": "Fdd2", "lattice_lengths_A": [9.236, 9.595, 5.534], "face": "(110)", "cells_in_the_ending": 1, "outer_planes_before_relaxing": "F, F at 0.6 Å, Pt₂F₂ at 1.8 Å, F₂ at 2.2 Å (the cut goes through a plane of F₂, and leaves it partly filled, with F)", "on_the_relaxed_bare_face": "each element's outermost atom lies at a depth of 0.0 Å for F and 1.7 Å for Pt", "hse06_gap_eV": 3.3, "r2scan_rvv10_gap_without_spin_orbit_coupling_eV": 1.82, "spin_orbit_coupling_included": true, "bare_ionisation_energy_eV": 10.65, "bare_electron_affinity_eV": 7.35}, "film": {"formula": "PtSi", "space_group": "Pnma", "lattice_lengths_A": [5.611, 3.606, 5.932], "face": "(011)", "cells_in_the_ending": 1, "outer_planes_before_relaxing": "Si₂, Pt₂ at 0.9 Å, Pt₂ at 1.2 Å, Si₂ at 2.1 Å", "on_the_relaxed_bare_face": "each element's outermost atom lies at a depth of 0.0 Å for Si and 1.0 Å for Pt", "note": "The lattice lengths are the unstrained crystal's, and the bare levels the strained film's.", "bare_work_function_eV": 5.07}, "fit": "1 cell of PtSi(011) on 1 of PtF₄(110), with [100] along [001], in 36.8 Å² and 92 atoms; the film is strained by −1.4% and −4.1% in the plane and +3.1% along its normal", "values": {"electron_barrier_eV": 0.73, "hole_barrier_eV": 2.57, "work_of_separation_J_per_m2": 3.02, "shortest_distance_across_A": 1.57, "interface_dipole_eV": -3.01}, "standard_errors": {"electron_barrier_eV": 0.1, "hole_barrier_eV": 0.1, "interface_dipole_eV": 0.1}, "definitions": {"electron_barrier_eV": "The substrate's conduction edge less the Fermi level.", "hole_barrier_eV": "The Fermi level less the substrate's valence edge.", "work_of_separation_J_per_m2": "The energy to part the interface into two relaxed slabs, with the film still strained.", "shortest_distance_across_A": "The shortest distance between an atom of the substrate and one of the film.", "interface_dipole_eV": "How far joining raises the film's levels against the substrate's, from where a common vacuum level puts them.", "standard_errors": "Rough allowances for tied endings, a field in a slab, charge in r²SCAN's bands or a semimetal's gap on the k-mesh. They aren't statistical, and leave out the method's own error."}, "search": ["the learned potential PET-MAD, with D3's dispersion, relaxed 32 placings, and has a work of separation of 3.18 J/m² for this one", "PtF₄ ends, before relaxing and in one cell of its face, in F, F at 0.6 Å, Pt₂F₂ at 1.8 Å, F₂ at 2.2 Å (the cut goes through a plane of F₂, and leaves it partly filled, with F)", "PtSi ends, before relaxing and in one cell of its face, in Si₂, Pt₂ at 0.9 Å, Pt₂ at 1.2 Å, Si₂ at 2.1 Å"], "other_endings": [], "bonding": "shortest distance across 1.57 Å (Si–F, the film's atom first); contacts within 1.17 times their covalent radii and 0.7 Å of both atoms' shortest: Si–F 5.4 per nm² at 1.57 Å", "structure": {"cell_A": [[5.534, 0.0, 0.0], [0.0, 6.659, 0.0], [0.0, 0.0, 48.0]], "symbols": "F F F F Pt Pt F F F F F F F F Pt Pt F F F F F F F F Pt Pt F F F F F F F F Pt Pt F F F F F F F F Pt Pt F F F F F F F F Pt Pt F F F F Si Si Pt Pt Pt Pt Si Si Si Si Pt Pt Pt Pt Si Si Si Si Pt Pt Pt Pt Si Si Si Si Pt Pt Pt Pt Si Si", "substrate_atoms": 60, "positions_from_the_learned_potential_A": [[4.12, 5.76, 7.22], [3.24, 2.82, 7.29], [5.43, 0.72, 8.9], [2.69, 0.7, 8.84], [2.77, 2.65, 9.06], [4.16, 6.0, 9.08], [2.7, 4.6, 9.26], [5.44, 4.63, 9.27], [3.84, 2.45, 10.6], [1.38, 2.5, 10.61], [4.1, 6.28, 11.09], [1.27, 6.31, 11.17], [2.65, 4.17, 12.31], [5.44, 4.18, 12.25], [5.51, 6.12, 12.51], [1.39, 2.81, 12.53], [5.44, 1.42, 12.74], [2.66, 1.46, 12.82], [1.25, 5.94, 13.9], [4.03, 5.94, 13.91], [1.26, 3.15, 14.47], [4.01, 3.16, 14.48], [5.4, 0.99, 15.59], [2.65, 1.0, 15.6], [2.74, 2.95, 15.85], [4.12, 6.28, 15.85], [2.65, 4.9, 16.11], [5.4, 4.91, 16.12], [4.01, 2.74, 17.23], [1.26, 2.74, 17.24], [4.03, 6.61, 17.8], [1.25, 6.62, 17.8], [2.63, 4.44, 18.92], [5.41, 4.45, 18.92], [5.5, 6.4, 19.18], [1.35, 3.08, 19.18], [5.41, 1.7, 19.44], [2.63, 1.71, 19.44], [1.25, 6.19, 20.56], [4.03, 6.2, 20.57], [1.26, 3.41, 21.12], [4.01, 3.41, 21.13], [5.47, 1.16, 22.35], [2.68, 1.23, 22.31], [2.74, 3.19, 22.5], [4.15, 6.48, 22.52], [2.65, 5.14, 22.76], [5.45, 5.14, 22.73], [4.04, 3.0, 23.83], [1.39, 2.96, 23.99], [4.13, 6.64, 24.51], [1.79, 1.52, 26.42], [3.03, 4.26, 26.08], [0.81, 5.25, 25.25], [0.23, 0.52, 25.54], [1.33, 3.44, 25.94], [5.13, 2.38, 25.8], [3.86, 2.51, 27.9], [2.55, 6.14, 27.85], [1.07, 3.77, 27.85], [0.83, 0.71, 40.78], [5.45, 4.04, 40.77], [4.51, 6.04, 39.91], [1.77, 2.71, 39.91], [4.56, 2.15, 39.62], [1.71, 5.48, 39.6], [2.75, 0.78, 38.78], [3.53, 4.11, 38.78], [0.76, 2.43, 37.77], [5.53, 5.75, 37.77], [4.51, 1.07, 36.88], [1.77, 4.4, 36.87], [4.52, 3.87, 36.47], [1.76, 0.55, 36.46], [2.72, 2.55, 35.55], [3.57, 5.87, 35.55], [0.77, 4.22, 34.62], [5.5, 0.89, 34.62], [4.51, 2.88, 33.73], [1.76, 6.2, 33.71], [4.54, 5.67, 33.33], [1.72, 2.35, 33.33], [2.77, 4.31, 32.42], [3.51, 1.0, 32.51], [0.81, 5.91, 31.38], [0.0, 2.61, 31.41], [4.48, 4.55, 30.55], [1.85, 1.24, 30.59], [4.56, 0.64, 30.44], [1.77, 4.0, 30.28], [2.77, 6.02, 29.4], [3.61, 2.62, 29.45]], "relaxed_positions_A": [[4.12, 5.76, 7.22], [3.24, 2.82, 7.29], [5.43, 0.72, 8.9], [2.69, 0.7, 8.84], [2.77, 2.65, 9.06], [4.16, 6.0, 9.08], [2.7, 4.6, 9.26], [5.44, 4.63, 9.27], [3.84, 2.45, 10.6], [1.38, 2.5, 10.61], [4.1, 6.28, 11.09], [1.27, 6.31, 11.17], [2.65, 4.17, 12.31], [5.44, 4.18, 12.25], [5.51, 6.12, 12.51], [1.39, 2.81, 12.53], [5.44, 1.42, 12.74], [2.66, 1.46, 12.82], [1.25, 5.94, 13.9], [4.03, 5.94, 13.91], [1.26, 3.15, 14.47], [4.01, 3.16, 14.48], [5.4, 0.99, 15.59], [2.65, 1.0, 15.6], [2.74, 2.95, 15.85], [4.12, 6.28, 15.85], [2.65, 4.9, 16.11], [5.4, 4.91, 16.12], [4.01, 2.74, 17.23], [1.26, 2.74, 17.24], [4.03, 6.61, 17.8], [1.25, 6.62, 17.8], [2.63, 4.44, 18.92], [5.41, 4.45, 18.92], [5.5, 6.4, 19.18], [1.35, 3.08, 19.18], [5.41, 1.7, 19.44], [2.63, 1.71, 19.44], [1.25, 6.19, 20.56], [4.03, 6.2, 20.57], [1.26, 3.41, 21.12], [4.01, 3.41, 21.13], [5.46, 1.14, 22.37], [2.68, 1.21, 22.29], [2.74, 3.17, 22.48], [4.14, 6.47, 22.52], [2.65, 5.12, 22.76], [5.42, 5.12, 22.74], [4.02, 2.96, 23.83], [1.36, 2.95, 23.93], [4.12, 6.62, 24.51], [1.8, 1.5, 26.35], [3.03, 4.27, 26.0], [0.83, 5.29, 25.22], [0.23, 0.53, 25.51], [1.33, 3.44, 25.89], [5.14, 2.39, 25.79], [3.84, 2.5, 27.91], [2.49, 6.12, 27.87], [1.08, 3.76, 27.79], [0.83, 0.74, 40.81], [5.45, 4.08, 40.81], [4.51, 6.08, 39.95], [1.77, 2.75, 39.95], [4.56, 2.19, 39.65], [1.71, 5.51, 39.64], [2.75, 0.82, 38.82], [3.53, 4.15, 38.82], [0.76, 2.46, 37.8], [5.53, 5.79, 37.8], [4.52, 1.11, 36.92], [1.77, 4.44, 36.91], [4.52, 3.91, 36.5], [1.76, 0.59, 36.49], [2.72, 2.58, 35.58], [3.57, 5.91, 35.59], [0.76, 4.25, 34.65], [5.51, 0.92, 34.65], [4.52, 2.9, 33.75], [1.75, 6.22, 33.73], [4.53, 5.69, 33.35], [1.73, 2.38, 33.36], [2.79, 4.33, 32.45], [3.49, 1.01, 32.52], [0.8, 5.93, 31.39], [0.0, 2.62, 31.4], [4.48, 4.56, 30.53], [1.84, 1.25, 30.58], [4.55, 0.65, 30.45], [1.78, 4.01, 30.34], [2.78, 6.01, 29.41], [3.57, 2.62, 29.45]], "largest_force_eV_per_A": 0.048}, "notes_on_the_results": {"warnings": ["The slab of PtF₄ carries a field, by which its levels are put 0.67 eV lower at the interface than in its middle. The values are less sure for that.", "Alone, the slab of PtF₄ has states deep in its gap, as a face that isn't fully reconstructed does. Its bare levels, the dipole and the work may therefore be far from a real surface's, and so may the line-up where the crystals hardly bond.", "The joined cell has rearranged, moving an atom of F in PtF₄ by 2.4 Å, and another search could end elsewhere.", "The crystals have begun to react or mix, and the values include that. These atoms have lost at least half of their shortest bonds to their own crystal, and are bonded to the other: 2 F of PtF₄ (from Pt to Si).", "Alone, the slab of PtF₄ has rearranged, moving an atom of F by 2.2 Å. Its bare levels are that slab's, and the work is measured against it."]}, "run_times": ["structure search with the learned potential PET-MAD and D3 (92 atoms): 463 s on 16 vCPUs (AMD EPYC).", "r²SCAN+rVV10 potentials and edges of a bulk crystal in our DFT code (10 atoms): 12 s on 16 vCPUs (AMD EPYC).", "HSE06 band edges of a bulk crystal in our DFT code (10 atoms): 19 s on 16 vCPUs (AMD EPYC).", "r²SCAN+rVV10 relaxation of a slab in our DFT code, 3 runs (32 to 92 atoms): 51 to 269 s each on 16 vCPUs (AMD EPYC, Intel Xeon).", "r²SCAN+rVV10 single point of a slab in our DFT code, 3 runs (32 to 92 atoms): 30 to 201 s each on 16 vCPUs (AMD EPYC)."]}